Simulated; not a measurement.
{"formula": "V2Ru5P", "space_group": "Pbam", "property": "orbital make-up of the electronic states", "method": {"name": "r²SCAN, with Löwdin's projections of the states", "program": "our DFT code", "known_error": "In our tests on 61 crystals, our DFT code and VASP agreed within 0.05 eV on a centre and 1 point on a share nine times in ten, but another choice of orbitals often changes a share by 10 to 60% of itself, and typically moves a centre by 0.1 eV, or by 0.3 for an early metal's d and 0.7 for a metal's p."}, "notes": ["Our DFT code projects the states on free atoms' orbitals, made orthogonal by Löwdin's method, and our own script averages over energy, so counts and shares are approximate.", "A shell's centre is the mean energy of the middle 80% of its filled states, over all its element's atoms, and its marks are the means around their 10% and 90% points. Its count includes its share of the bonds, so a formally empty shell has one too.", "Energies are from the Fermi level, and states are counted down to −12 eV, or −17 for V 3d and P 3p. A shell may have gaps between its marks, so its centre is a mean and needn't be a level. Weight in a distant band can pull a mark far out, and the centre too.", "Densities of states are of both spins, and are converged to about 5%, except beside narrow peaks and in dips. Those at the Fermi level are averaged over about 0.1 eV, so beside a steep edge they take in its tail.", "The rest of the states lies in shells that aren't named, such as most elements' outer s, or in no orbital, as between the atoms. Most metals' empty p shells aren't projected on, so their neighbours' counts and shares take in part of that weight."], "values": {"filled_shells": {"V 3d": {"electrons_per_atom": 3.7, "centre_eV": -2.77, "lower_mark_eV": -5.1, "upper_mark_eV": -0.8}, "Ru 4d": {"electrons_per_atom": 7.3, "centre_eV": -3.16, "lower_mark_eV": -5.6, "upper_mark_eV": -1.0}, "P 3p": {"electrons_per_atom": 3.4, "centre_eV": -5.8, "lower_mark_eV": -7.2, "upper_mark_eV": -2.1}}, "states_at_the_fermi_level_per_eV_per_atom": 0.35, "mean_states_per_eV_per_atom_in_ranges_from_the_fermi_level": {"−1.5 to 0 eV": 0.78, "−0.3 to 0 eV": 0.45, "0 to 0.3 eV": 0.38, "0 to 1.5 eV": 1.14}, "shares_at_the_fermi_level_percent": {"Ru 4d": 69, "V 3d": 24, "P 3p": 1, "the rest": 6}, "states_at_the_fermi_level_per_eV_per_atom_of_its_element": {"V 3d": 0.33, "Ru 4d": 0.38, "P 3p": 0.038}}, "structure": {"cell": {"a": 5.202, "b": 10.005, "c": 4.006}, "sites": [["V", "4g", 0.1429, 0.1415, 0], ["Ru", "2b", 0, 0, 0.5], ["Ru", "4g", 0.1692, 0.3941, 0], ["Ru", "4h", 0.1209, 0.7303, 0.5], ["P", "2d", 0, 0.5, 0.5]], "relaxed_in": "r²SCAN", "starting_structure": "a guess, made by putting other elements into another crystal's structure, and relaxing or resizing it with learned potentials"}, "ground_state": {"method": "r²SCAN", "program": "our DFT code", "energy_above_hull_meV_per_atom": 0, "magnetic_order": "none"}, "notes_on_the_results": {"notes": ["Within 1.5 eV of the Fermi level the density of states, per eV and atom and averaged over about 0.1 eV, is highest (1.70) at +1.30 eV. Within 1.5 eV of the Fermi level it is lowest (0.35) at the Fermi level."]}, "run_times": {"this_property": ["Our DFT code, r²SCAN single point with density of states (16 atoms, 252 k-points, 1,456-point k-mesh for the density of states): 55 s on 16 vCPUs (AMD EPYC)."]}}